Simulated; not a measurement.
{"material": "amorphous Al₆₇Ta₂₆Si₇ oxide", "family": "silicate, aluminate and oxynitride glasses", "design": {"Al": 67, "Mg": 0, "Sr": 0, "La": 0, "Y": 0, "Sc": 0, "Ta": 26, "Ti": 0, "nitrogen": 0}, "nominal_atomic_percent": {"Al": 23.97, "Ta": 9.3, "Si": 2.5, "O": 64.22}, "method": "One small cell of this glass, which a learned potential quenched from the melt. r²SCAN in the DFT code relaxed the atoms without spin, in a cell whose volume the potential had set, and HSE06 was run on the result. A gap lies between a cell's highest filled and lowest empty levels at Γ, so tail and defect states count. The formation energy is from the elements' crystals and O₂ and N₂ molecules, with no correction. The quench is many orders of magnitude faster than any real melt's, and the glass has no hydrogen or pores, so a deposited film may be denser or lighter. This composition may crystallise or unmix when it is really melted.", "check_against_measurements": "None of these values has been checked against measurements.", "atoms_in_the_cell": {"Al": 18, "O": 51, "Si": 2, "Ta": 8}, "shows_crystalline_order": false, "formation_energy_ev_per_atom": -3.055, "r2scan_gap_ev": 4.177, "hse06_gap_ev": 5.395, "relaxation": {"converged": true, "steps": 9, "energy_change_ev": -0.154, "largest_force_left_ev_per_angstrom": 0.028}, "structure_from_the_learned_potential": {"cubic_cell_side_angstrom": 10.063, "positions_angstrom": {"Al": [[5.164, 9.123, 8.873], [6.388, 1.747, 2.619], [4.853, 1.897, 9.589], [1.62, 6.751, 5.837], [0.814, 8.201, 8.738], [2.092, 3.336, 5.563], [8.812, 8.499, 0.933], [3.958, 6.223, 3.931], [7.187, 0.933, 7.625], [6.598, 3.649, 0.641], [1.224, 5.097, 7.88], [2.877, 9.223, 1.033], [7.754, 7.867, 8.113], [9.557, 1.719, 6.133], [9.432, 7.193, 3.773], [1.464, 7.144, 1.714], [1.672, 9.268, 4.05], [4.267, 8.548, 5.841]], "O": [[6.562, 5.364, 1.005], [0.791, 0.567, 3.348], [5.065, 3.682, 9.464], [1.247, 9.704, 7.937], [2.474, 5.994, 2.952], [6.247, 7.744, 9.023], [8.046, 6.521, 7.029], [0.252, 2.271, 9.937], [1.217, 1.971, 6.372], [9.098, 2.999, 5.038], [2.213, 3.46, 3.851], [3.198, 7.219, 5.22], [9.144, 8.103, 9.245], [7.27, 0.408, 3.241], [4.153, 6.141, 0.094], [1.165, 6.898, 7.582], [9.874, 5.474, 3.572], [5.653, 2.043, 1.084], [8.796, 1.755, 7.763], [2.696, 4.6, 8.595], [4.997, 6.981, 2.754], [5.391, 2.404, 3.859], [9.24, 0.109, 1.046], [4.026, 9.195, 7.502], [5.446, 9.504, 4.984], [2.407, 8.526, 2.597], [2.232, 0.773, 1.031], [1.591, 4.955, 6.089], [9.846, 7.716, 2.145], [7.403, 5.093, 4.291], [5.961, 0.691, 8.863], [0.697, 7.851, 4.764], [9.901, 4.142, 8.167], [0.968, 5.574, 1.0], [7.925, 7.778, 4.434], [4.74, 4.898, 4.811], [5.491, 7.233, 6.146], [7.395, 9.31, 7.14], [2.734, 9.777, 5.424], [3.584, 2.542, 6.177], [6.265, 4.302, 6.78], [7.506, 3.141, 2.291], [3.132, 3.839, 1.058], [8.939, 0.3, 5.418], [4.473, 8.925, 0.428], [3.424, 1.439, 8.683], [7.805, 3.197, 9.578], [7.206, 8.101, 1.372], [1.72, 8.132, 0.187], [0.136, 3.117, 2.319], [6.462, 1.74, 6.262]], "Si": [[3.744, 4.632, 9.786], [9.228, 2.918, 8.94]], "Ta": [[2.589, 0.654, 7.197], [8.736, 3.957, 3.54], [5.279, 3.087, 5.562], [7.325, 9.533, 4.87], [5.709, 7.018, 1.021], [6.702, 5.891, 5.897], [0.511, 1.261, 1.569], [1.75, 4.34, 2.231]]}}, "structure_relaxed_by_dft": {"cubic_cell_side_angstrom": 10.063, "positions_angstrom": {"Al": [[5.182, 9.13, 8.883], [6.393, 1.745, 2.626], [4.857, 1.905, 9.585], [1.64, 6.741, 5.835], [0.819, 8.208, 8.743], [2.096, 3.341, 5.54], [8.827, 8.495, 0.937], [3.949, 6.192, 3.915], [7.172, 0.941, 7.587], [6.59, 3.656, 0.661], [1.211, 5.095, 7.885], [2.874, 9.25, 1.021], [7.735, 7.876, 8.111], [9.568, 1.71, 6.129], [9.442, 7.189, 3.75], [1.498, 7.142, 1.714], [1.675, 9.275, 4.04], [4.287, 8.529, 5.845]], "O": [[6.569, 5.37, 1.037], [0.773, 0.53, 3.313], [5.047, 3.693, 9.467], [1.264, 9.719, 7.938], [2.464, 5.999, 2.927], [6.256, 7.752, 9.06], [8.058, 6.516, 7.055], [0.22, 2.298, 9.932], [1.233, 1.966, 6.368], [9.139, 3.01, 5.04], [2.239, 3.5, 3.844], [3.222, 7.195, 5.224], [9.151, 8.102, 9.236], [7.297, 0.415, 3.253], [4.148, 6.123, 0.159], [1.173, 6.906, 7.585], [9.863, 5.469, 3.541], [5.646, 2.037, 1.087], [8.775, 1.783, 7.745], [2.68, 4.598, 8.598], [5.011, 6.989, 2.783], [5.354, 2.378, 3.847], [9.241, 0.11, 1.003], [4.047, 9.233, 7.495], [5.476, 9.451, 4.976], [2.43, 8.544, 2.584], [2.188, 0.777, 1.003], [1.583, 4.952, 6.1], [9.888, 7.742, 2.147], [7.392, 5.065, 4.319], [5.972, 0.707, 8.857], [0.712, 7.827, 4.754], [9.86, 4.178, 8.147], [0.987, 5.593, 0.98], [7.931, 7.764, 4.431], [4.742, 4.89, 4.803], [5.499, 7.207, 6.23], [7.361, 9.306, 7.123], [2.746, 9.751, 5.422], [3.586, 2.546, 6.193], [6.247, 4.299, 6.792], [7.498, 3.146, 2.3], [3.088, 3.809, 1.044], [8.948, 0.282, 5.446], [4.475, 8.957, 0.432], [3.416, 1.425, 8.694], [7.782, 3.225, 9.578], [7.243, 8.062, 1.406], [1.741, 8.13, 0.176], [0.124, 3.123, 2.331], [6.422, 1.729, 6.229]], "Si": [[3.724, 4.637, 9.791], [9.205, 2.945, 8.935]], "Ta": [[2.612, 0.654, 7.191], [8.717, 3.96, 3.555], [5.26, 3.1, 5.524], [7.336, 9.515, 4.854], [5.721, 7.016, 1.055], [6.707, 5.879, 5.946], [0.487, 1.266, 1.558], [1.718, 4.344, 2.2]]}}, "run_times": ["a learned potential's quench at 7 K/ps in LAMMPS, 4 melts to a run, 4 runs (397 to 402 atoms): 3,402 to 3,437 s each on 4 vCPUs (AMD EPYC).", "a learned potential's quench of 6 small cells in LAMMPS (78 atoms): 294 s on 4 vCPUs (AMD EPYC).", "r²SCAN relaxation, 6 runs (78 to 79 atoms): 15 to 103 s each on 16 vCPUs (AMD EPYC).", "r²SCAN single point, 6 runs (78 to 79 atoms): 5 to 10 s each on 16 vCPUs (AMD EPYC, Intel Xeon).", "HSE06 single point, 6 runs (78 to 79 atoms): 15 to 30 s each on 16 vCPUs (AMD EPYC)."]}